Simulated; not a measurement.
{"step": "SiHOH* → OH* + SiH*", "face": "Mo(110)", "method": "r²SCAN+rVV10 single points in two plane-wave PAW programs, our DFT code and VASP 6.6.1 (at 600 eV, mostly on its GW or hard potentials, with real-space projectors and from a rough start in RPBE), on a saddle and the minima on its two sides, as rev-vdW-DF2 made them from a learned potential's path. They share the slab of 64 atoms, the k-mesh and the smearing. Both values are without spin, so that they can be compared. rev-vdW-DF2 found no moment at the saddle, though r²SCAN may have a lower, magnetic state. The minima needn't be the lowest states of the reactants and products, and a star marks what is adsorbed. This tests the programs, and says nothing of the functional's own error.", "bonded": {"before": "O to 2 Mo; Si to 3 Mo", "top": "O to 2 Mo; Si to 3 Mo", "after": "O to 2 Mo; Si to 4 Mo"}, "top_above_the_minimum_before_it_eV": {"our DFT code": 0.26, "VASP": 0.258, "difference": "0.002 eV, 0.8% of their mean size"}, "top_above_the_minimum_after_it_eV": {"our DFT code": 0.897, "VASP": 0.901, "difference": "0.004 eV, 0.4% of their mean size"}, "run_times": ["r²SCAN+rVV10 single point on a slab in our DFT code, with a search for lower electronic states, 3 runs (68 atoms): 168 to 198 s each on 16 vCPUs (AMD EPYC)."]}